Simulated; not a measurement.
{"formula": "HgSO4·3H2O", "space_group": "Cc", "property": "Bader charges", "method": {"name": "r²SCAN+rVV10, with Bader's analysis of the density", "program": "our DFT code", "known_error": "In our tests on over 100 crystals, our DFT code's and VASP's mean charges of an element differed by 0.01 e in the median, and by about 0.3 e at most, in perchlorates, where our DFT code's match a calculation with all the electrons."}, "notes": ["Sites are numbered by element in the order of the structure's list, and are given only where an element's atoms differ by 0.05 e or more.", "A Bader charge is not an oxidation state: in a salt it's usually smaller, and in an alloy it also counts how the atoms share the space.", "Our own script averages the atoms' charges, and gives any maximum of the density on a bond between two like atoms of a non-metal or metalloid to those atoms.", "The values leave out spin–orbit coupling.", "The remaining notes are on the crystal's structure and ground state.", "The gap in r²SCAN+rVV10 is typically 20 to 30% too narrow, by our tests."], "structure": {"cell": {"a": 5.803, "b": 13.212, "c": 7.695, "beta": 92.92}, "sites": [["Hg", "4a", 0, 0.1227, 0], ["H", "4a", 0.0495, 0.3321, 0.5304], ["H", "4a", 0.1088, 0.1096, 0.3664], ["H", "4a", 0.1674, 0.3037, 0.7158], ["H", "4a", 0.2475, 0.1982, 0.2836], ["H", "4a", 0.3943, 0.0788, 0.7879], ["H", "4a", 0.4151, 0.0209, 0.9692], ["S", "4a", 0.2334, 0.3764, 0.0706], ["O", "4a", 0.0255, 0.4376, 0.1003], ["O", "4a", 0.1841, 0.2965, 0.9398], ["O", "4a", 0.1824, 0.2979, 0.5892], ["O", "4a", 0.2064, 0.1266, 0.2698], ["O", "4a", 0.3093, 0.3268, 0.2374], ["O", "4a", 0.3589, 0.0846, 0.912], ["O", "4a", 0.4201, 0.4428, 0.0096]], "relaxed_in": "r²SCAN+rVV10", "starting_structure": "a guess, made by putting other elements into another crystal's structure, and relaxing or resizing it with learned potentials"}, "values": {"mean_charges_e": {"Hg": 1.24, "H": 0.65, "S": 4.07, "O": -1.31}, "charges_of_unlike_sites_e": {"O1": -1.41, "O2": -1.4, "O3": -1.19, "O4": -1.2, "O5": -1.38, "O6": -1.22, "O7": -1.39}, "mean_basin_volumes_Å3": {"Hg": 19.4, "H": 1.6, "S": 3.6, "O": 16.4}}, "ground_state": {"method": "r²SCAN+rVV10", "program": "our DFT code", "energy_above_hull_meV_per_atom": 5, "magnetic_order": "none"}, "run_times": {"this_property": ["Our DFT code, r²SCAN+rVV10 single point with Bader charges (30 atoms, 160 k-points): 32 s on 16 vCPUs (Intel Xeon)."]}}